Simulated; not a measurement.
{"property": "nucleation of a metal on a surface: a small cluster, flat against heaped", "metal": "Ru", "atoms": 3, "substrate": "bare TiN(111), ending in Ti", "series": ["Ru clusters on bare TiN(111), ending in Ti, by the number of atoms", "Clusters of 3 atoms on bare TiN(111), ending in Ti, by the metal", "Clusters of 3 Ru atoms, by the substrate"], "slab": "The slab was cut from the bulk crystal, with 7 atomic layers, of which 4 are Ti. The lowest 3 are held at the bulk's places. A held layer of O covers its back. Its cell has 96 atoms. This slab's lowest state is magnetic in r²SCAN+rVV10, and more weakly so in RPBE, which wasn't checked against a measurement.", "method": "Plane-wave PAW DFT, with a dipole correction, a 3×3 k-mesh and 0.15 eV of Gaussian smearing, from which the energies are extrapolated to none. PBEsol (cutoff 510 eV) chose the structures. r²SCAN+rVV10 (570 eV) and RPBE (510 eV) relaxed those again wherever they give a value, with no wider search. All are on r²SCAN+rVV10's lattice. In the DFT code each final energy had a search for lower electronic states with collinear spins, which doesn't try every magnetic order. There is no spin–orbit, zero-point or thermal term, and no vibrations were calculated. The free atom is in each method's lowest state, which needn't be the real atom's.", "search": "The learned potentials PET-MAD-S v1.6.0 and PET-OMat-S v1.0.0 (with D3) and a third one relaxed 390 random, grown and altered starts, and any that split or came within 4.3 Å of its periodic image was dropped. PBEsol at 450 eV on a 2×2 k-mesh shifted off Γ began to relax 11 of their low structures, and went on with 5, of which 1 had the full settings. A potential also chose some of the relaxations' steps, but every structure here ends on DFT's own forces (at most 0.06 eV/Å, or 0.08 in the other relaxed methods).", "definitions": "A cluster is heaped if an atom sits on top of others, or stands over 1.2 Å above one and clearly further from the slab, so an upright one counts. Any other is called flat, and can be tilted, puckered or even three-dimensional. Either may be a saddle. One under which a bond of the slab has parted counts apart, as reacted. Reactions, alloying and defects weren't searched for. But for their difference, the energies are of the lower of flat and heaped, and a positive binding is a gain.", "known_errors": "This method missed our own marks against measurements. In r²SCAN+rVV10, dimers' binding on metals had a median error of 47% (0.09 eV; always guessing the measured median gives 34%), too strong in 6 of 14, with the right sign in 10 of 11 changes over 0.1 eV. Lone atoms' binding, nearly all on metals, had a median error of 26% (0.53 eV; always guessing the measured median gives 15%), too strong in 21 of 26, with the right sign in 48 of 62 changes over 0.1 eV. Whether the flat cluster of six is the lower gave the observed wetting in 50 of 59 pairs, and wrongly said 'wets' in 9 and 'does not wet' in 0, while guessing that metals alone are wetted gets 50. No nitride, silica or passivated face was among these. A search of twice the effort from another seed, on 25 random pairs of this sort, ended over 0.1 eV lower for 8 of 129 structures and as much higher for 1 (by at most 1.2 eV, or 11% of that one's binding against free atoms). It found 6 forms that the first hadn't, and missed 3. With a denser mesh (and a metal one layer thicker) or a wider sheet, the binding per atom of 12 clusters of four against free atoms moved by at most 0.09 eV (2%). Heaped less flat moved by at most 0.11 eV (10% of its mean size), but for one case whose new search missed the lowest heap, by 2.0 eV.", "doubts": ["Some of these results are doubtful; see the notes after them."], "energies_eV": {"binding per atom, against lone adatoms": {"PBEsol": 0.01, "r²SCAN+rVV10": 0.06, "RPBE": -0.02}, "binding of the last atom, against a lone adatom": {"PBEsol": 0.05, "r²SCAN+rVV10": 0.15, "RPBE": 0.02}, "energy per atom over the bulk metal": {"PBEsol": 0.37, "r²SCAN+rVV10": 0.28, "RPBE": 0.01}, "binding per atom, against free atoms": {"PBEsol": 7.4, "r²SCAN+rVV10": 6.39, "RPBE": 5.96}}, "agreement_on_the_sign": {"binding per atom, against lone adatoms": "too close to tell, as a value is within 0.04 eV of zero"}, "forms_not_found": {"heaped": "Of the heaped structures that PBEsol followed, 2 became flat."}, "structures_in_PBEsol": {"surface_cell_ang": [[10.35, 0.0], [-5.17, 8.96]], "flat": {"shape": "a line", "raised_atoms": 0, "distances_between_neighbours_ang": [2.94, 2.94], "each_atom's_nearest_in_the_slab_ang": ["Ti 2.35, Ti 2.41, Ti 2.42", "Ti 2.31, Ti 2.43, Ti 2.43", "Ti 2.35, Ti 2.41, Ti 2.43"], "heights_over_the_clean_slab's_highest_atom_but_H_ang": [1.78, 1.77, 1.78], "largest_move_of_a_slab_atom_but_H_ang": 0.13, "bader_charge_e": -2.89, "atoms'_Hirshfeld_moments_muB": [0.0, 0.0, 0.0], "moment_of_the_cell_muB": 0.0, "work_function_eV": 4.3, "binding_within_the_cluster_lifted_off_and_frozen_eV": 3.63, "binding_of_that_frozen_cluster_to_the_slab_eV": 18.55, "distance_to_its_periodic_image_ang": 6.0, "atoms_from_its_middle_ang": ["Ru 0.00 2.94 0.00", "Ru -0.01 0.00 -0.01", "Ru 0.00 -2.94 0.00"], "nearest_slab_atoms_ang": ["Ti -1.56 0.00 -1.72", "Ti -1.58 2.99 -1.73", "Ti -1.58 -2.99 -1.73", "Ti 0.84 -1.49 -1.73", "Ti 0.84 1.49 -1.73", "Ti 0.86 4.39 -1.74", "Ti 0.86 -4.40 -1.74", "N -0.81 1.49 -2.92", "N -0.81 -1.49 -2.92", "N -0.82 4.48 -2.89", "N -0.82 -4.48 -2.89"]}}, "lone_adatom": {"binding_against_the_free_atom_eV": {"PBEsol": 7.38, "r²SCAN+rVV10": 6.33, "RPBE": 5.99}, "in_PBEsol": {"each_atom's_nearest_in_the_slab_ang": ["Ti 2.38, Ti 2.38, Ti 2.39"], "heights_over_the_clean_slab's_highest_atom_but_H_ang": [1.77], "largest_move_of_a_slab_atom_but_H_ang": 0.1, "bader_charge_e": -1.08, "atoms'_Hirshfeld_moments_muB": [-0.1], "moment_of_the_cell_muB": 2.9, "work_function_eV": 4.47}}, "free_atom's_unpaired_electrons": {"PBEsol": 4.0, "r²SCAN+rVV10": 4.0, "RPBE": 4.0}, "bulk_metal_cohesive_energy_eV": {"PBEsol": 7.77, "r²SCAN+rVV10": 6.67, "RPBE": 5.98}, "clean_slab_in_PBEsol": {"work_function_eV": 4.6}, "other_runs": "Those of the lone adatom, the clean slab and the other references are in this pair's record of two atoms, and each smaller cluster's in its own.", "notes_on_the_results": {"doubts": ["Under the lone adatom, the slab's own moment changed by -4 μB in PBEsol.", "Under the flat cluster of 2, the slab's own moment changed by -7 μB in PBEsol.", "Under the flat cluster, the slab's own moment changed by -7 μB in PBEsol.", "The program questioned the state or energy of the lone adatom in PBEsol (unconfirmed_state), the lone adatom in r²SCAN+rVV10 (unconfirmed_state) and the lone adatom in RPBE (unconfirmed_state).", "The clean slab is magnetic in PBEsol, r²SCAN+rVV10 and RPBE, which may be an artefact, and the energies there include whatever of that magnetism the metal quenches."]}, "run_times": ["relaxations with a learned potential, and not DFT, 3 runs (99 atoms): 1 to 8 s each on one shared H100.", "search for a cluster's structures on the learned potential PET-MAD-S v1.6.0 (99 atoms): 314 s on 8 vCPUs (AMD EPYC).", "search for a cluster's structures on the learned potential PET-OMat-S v1.0.0 (99 atoms): 1,011 s on 8 vCPUs (AMD EPYC).", "PBEsol points of a first look at a cluster, in the DFT code, 5 runs (99 atoms): 159 to 188 s each on 16 vCPUs (AMD EPYC).", "PBEsol points of a first look at a cluster (first steps chosen on PET-MAD-S v1.6.0, corrected to them), in the DFT code (99 atoms): 199 s on 16 vCPUs (AMD EPYC).", "PBEsol points of a first look at a cluster (first steps chosen on PET-OMat-S v1.0.0, corrected to them), in the DFT code, 5 runs (99 atoms): 149 to 328 s each on 16 vCPUs (AMD EPYC).", "PBEsol points that relax a cluster, in the DFT code (99 atoms): 127 s on 16 vCPUs (AMD EPYC).", "PBEsol points that relax a cluster (first steps chosen on PET-OMat-S v1.0.0, corrected to them), in the DFT code, 3 runs (99 atoms): 97 to 560 s each on 16 vCPUs (AMD EPYC).", "PBEsol points that relax a cluster, with the search for lower states (first steps chosen on PET-MAD-S v1.6.0, corrected to them), in the DFT code (99 atoms): 358 s on 32 vCPUs (Intel Xeon).", "r²SCAN+rVV10 points that relax a cluster, with the search for lower states (first steps chosen on PET-MAD-S v1.6.0, corrected to them), in the DFT code (99 atoms): 973 s on 32 vCPUs (AMD EPYC).", "RPBE points that relax a cluster, with the search for lower states (first steps chosen on PET-MAD-S v1.6.0, corrected to them), in the DFT code (99 atoms): 659 s on 32 vCPUs (AMD EPYC).", "PBEsol single points of a cluster lifted off its slab, with the search for lower states, in the DFT code (3 atoms): 101 s on 8 vCPUs (AMD EPYC)."]}